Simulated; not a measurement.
{"property": "energy of slip along a plane", "host": "Os", "host_structure": "hcp", "slip": "slip by 1/3[1 -1 0 0] on (0 0 0 1)", "condition": "−3% of normal strain", "series": ["The slip by 1/3[1 -1 0 0] on (0 0 0 1) in hcp Os, by normal strain"], "definition": "It's the generalised stacking-fault energy: the excess over the perfect crystal, for each unit of area, as the crystal above a plane slips on that below. Its highest value is the unstable fault energy, and isn't a dislocation's Peierls barrier. On the straight path the atoms and the cell relax only along the normal. No atom relaxes along the vector, and the plane keeps its smallest cell, so a lower route may exist. The strain lies along the normal, with the plane's lattice held. Every functional's energy is at r²SCAN's constant normal stress, and counts the work done against that, which is most of the strain's effect, so their agreement on it says little.", "method": "r²SCAN, with plane waves and PAW, in a leaning periodic cell of 10 atoms with no vacuum, and one slip plane in its 21 Å. The learned potential PET-MAD mapped 77 shifts, up to 0.6 Å to either side of the straight path, in the unstrained neutral crystal. It found no route over 4% lower, and r²SCAN's top fell by under 2% when it was shaken and freed sideways. The plane waves faded out smoothly about a cutoff of 540 eV, with Gaussian smearing of 0.2 eV, and energies are taken to zero width. It was relaxed on 17×17×2 k-points, and its energy is on 31×31×4. The DFT code's search for lower electronic states ran on each final structure, and included magnetic ones. PBEsol, RPBE and LDA repeated the highest points and the end as single points on r²SCAN's structures, at 330, 330 and 330 eV. The structures were scaled by 0.997 for PBEsol, 1.010 for RPBE and 0.992 for LDA, which brings the pure host to that functional's own volume. There is no spin–orbit coupling, and no vibration or temperature. Neighbours are listed out to 3.26 Å, or to 1.22 times the nearest one's distance if that is more.", "known_errors": "The energy of slip hasn't been checked against measurements. Cells half as long again moved six curves' tops by 0.3% on average. A search on a wider grid, with about four times the points, found no lower unbroken path for any of 20 curves drawn at random. The effect of strain or of carriers hasn't been checked against measurements.", "geometry_r2SCAN": {"vector_in_the_printed_cells_ang": [0.0, 1.581, 0.0], "its_length_ang": 1.581, "gap_between_the_atomic_planes_ang": 2.094}, "straight_path": {"highest_energy_mJ_per_m2": {"r2SCAN": 1702, "PBEsol": 1686, "RPBE": 1566, "LDA": 1708}, "agreement": "The methods agree on the sign. They span 142, or 9% of their mean size.", "its_share_of_the_vector": 0.56, "steepest_slope_r2SCAN_GPa": 31.21, "curve_r2SCAN": {"share_of_the_vector": [0.1, 0.2, 0.3, 0.4, 0.5, 0.56, 0.6, 0.7, 0.8, 0.9, 1.0], "energy_mJ_per_m2": [165, 575, 1060, 1457, 1670, 1702, 1686, 1542, 1321, 1125, 1046], "restoring_stress_GPa": [19.66, 30.02, 29.16, 19.77, 7.05, -0.35, -4.73, -12.48, -14.25, -9.55, 0.0], "expansion_along_the_normal_ang": [0.01, 0.03, 0.06, 0.08, 0.1, 0.11, 0.11, 0.1, 0.09, 0.08, 0.07], "shortest_distance_across_the_plane_ang": ["Os–Os 2.59", "Os–Os 2.58", "Os–Os 2.60", "Os–Os 2.61", "Os–Os 2.63", "Os–Os 2.63", "Os–Os 2.64", "Os–Os 2.64", "Os–Os 2.64", "Os–Os 2.65", "Os–Os 2.69"]}, "at_the_highest_point_r2SCAN": {"on_the_coarser_mesh_mJ_per_m2": 1701, "nearest_inequivalent_atoms": [{"element": "Os", "height_ang": -5.28, "neighbours_ang": "3 Os at 2.615, 3 Os at 2.633, 6 Os at 2.738", "bader_charge_e": 0.0}, {"element": "Os", "height_ang": -3.2, "neighbours_ang": "3 Os at 2.606, 3 Os at 2.615, 6 Os at 2.738", "bader_charge_e": 0.03}, {"element": "Os", "height_ang": -1.12, "neighbours_ang": "3 Os at 2.606, 2 Os at 2.634, 6 Os at 2.738, 1 Os at 3.199", "bader_charge_e": -0.03}], "cell_ang": [[2.738, 0.0, 0.0], [1.369, 2.371, 0.0], [0.0, 0.885, 21.048]], "atoms_ang": ["Os 1.369 0.790 0.980", "Os 2.738 1.581 3.086", "Os 1.369 0.790 5.169", "Os 2.738 1.581 7.241", "Os 1.369 1.676 9.489", "Os 2.738 2.466 11.562", "Os 1.369 1.676 13.645", "Os 2.738 2.466 15.751", "Os 1.369 1.676 17.846", "Os 2.738 2.466 19.933"]}}, "energy_at_the_straight_path's_end_mJ_per_m2": {"r2SCAN": 1046, "PBEsol": 1002, "RPBE": 950, "LDA": 1013}, "perfect_crystal_r2SCAN": {"space_group": "P6_3/mmc (194)", "unstrained_cell_to_which_the_indices_refer": {"a_ang": 2.738, "b_ang": 2.738, "c_ang": 4.318, "alpha": 90.0, "beta": 90.0, "gamma": 120.0}, "bulk_modulus_at_fixed_shape_and_sites_GPa": 427, "stress_xx_yy_zz_GPa_tension_positive": [-8.0, -8.0, -29.5], "atoms": [{"element": "Os", "neighbours_ang": "6 Os at 2.624, 6 Os at 2.738", "bader_charge_e": 0.0}]}, "run_times": ["r²SCAN relaxation of the perfect crystal, in the DFT code (2 atoms): 24 s on 8 vCPUs (AMD EPYC).", "a search of paths of slip on the learned potential PET-MAD (6 atoms): 15 s on 16 vCPUs (AMD EPYC).", "r²SCAN single points of the perfect crystal, in the DFT code (10 atoms): 193 s on 8 vCPUs (AMD EPYC).", "r²SCAN relaxations and single points along a slip, in the DFT code, 2 runs (10 atoms): 389 to 2,674 s each on 16 vCPUs (Intel Xeon, Intel Xeon 6975P-C).", "r²SCAN relaxations and single points along a slip, in the DFT code, in which at least one calculation stopped for want of memory (10 atoms): 408 s on 16 vCPUs (AMD EPYC).", "PBEsol search for the perfect crystal's volume, in the DFT code (2 atoms): 12 s on 8 vCPUs (AMD EPYC).", "PBEsol single points on r²SCAN's structures, in the DFT code (10 atoms): 261 s on 16 vCPUs (Intel Xeon).", "RPBE search for the perfect crystal's volume, in the DFT code (2 atoms): 15 s on 8 vCPUs (AMD EPYC).", "RPBE single points on r²SCAN's structures, in the DFT code (10 atoms): 329 s on 16 vCPUs (Intel Xeon).", "LDA search for the perfect crystal's volume, in the DFT code (2 atoms): 12 s on 8 vCPUs (AMD EPYC).", "LDA single points on r²SCAN's structures, in the DFT code (10 atoms): 95 s on 16 vCPUs (Intel Xeon)."]}